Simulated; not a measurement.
{"formula": "Nb6Al7", "space_group": "R-3m", "property": "Bader charges", "method": {"name": "r²SCAN, with Bader's analysis of the density", "program": "our DFT code", "known_error": "In our tests on over 100 crystals, our DFT code's and VASP's mean charges of an element differed by 0.01 e in the median, and by about 0.3 e at most, in perchlorates, where our DFT code's match a calculation with all the electrons."}, "notes": ["Sites are numbered by element in the order of the structure's list, and are given only where an element's atoms differ by 0.05 e or more.", "A Bader charge is not an oxidation state: in a salt it's usually smaller, and in an alloy it also counts how the atoms share the space.", "Our own script averages the atoms' charges, and gives any maximum of the density on a bond between two like atoms of a non-metal or metalloid to those atoms.", "Electrons between the atoms, as in an electride, count as an atom's unless the density has a maximum there."], "values": {"mean_charges_e": {"Nb": 0.27, "Al": -0.23}, "charges_of_unlike_sites_e": {"Nb1": 0.35, "Nb2": 0.39, "Nb3": 0.07, "Al1": -0.58, "Al2": -0.17}, "mean_basin_volumes_Å3": {"Nb": 17.9, "Al": 14.9}}, "structure": {"cell": {"a": 5.165, "c": 27.448}, "sites": [["Nb", "6c", 0, 0, 0.1661], ["Nb", "6c", 0, 0, 0.3521], ["Nb", "6c", 0, 0, 0.4549], ["Al", "3a", 0, 0, 0], ["Al", "18h", 0.1643, 0.8357, 0.7451]], "relaxed_in": "r²SCAN", "starting_structure": "a guess, made by putting other elements into another crystal's structure, and relaxing or resizing it with learned potentials"}, "ground_state": {"method": "r²SCAN", "program": "our DFT code", "energy_above_hull_meV_per_atom": 25, "magnetic_order": "none"}, "run_times": {"this_property": ["Our DFT code, r²SCAN single point with Bader charges (13 atoms, 500 k-points): 40 s on 4 vCPUs (AMD EPYC)."]}}